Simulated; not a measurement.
{"reaction": "Hf(MeCp)2(CH3)2 + Si(OH)2(OSiH3)2 → Hf(OSi(OH)(OSiH3)2)(MeCp)2(CH3) + CH4", "site": "Si(OH)2(OSiH3)2 stands for a geminal silanol. The surface is silica.", "what": "Exchange. It breaks Hf–C and H–O, and makes Hf–O and H–C.", "abbreviations": {"MeCp": "methylcyclopentadienyl, C6H7"}, "about": "In area-selective deposition, unwanted growth often starts at a few sites or flaws of the surface that should stay bare. This is one first reaction at such a site, of a precursor, a fragment of one, an inhibitor, a co-reactant or a by-product. The second reactant is a small molecule that stands for one site of a surface, and its other groups only cap the bonds that would go on into the solid. It's free in the gas, so it lacks the solid's stiffness, crowding and neighbouring sites, and a cap that bends round and binds can set a value or a trend. Each molecule is taken as a monomer, though some dimerise, as many of Al's do. The entropies and rates are those of two free molecules, so they don't give a chance of sticking to a surface. The reaction was listed by rule, so the same pair may react faster in another way, and its molecules may never have been made. A complex may be held by a cap, and needn't be the lowest. Formulas show which atoms were joined at the start, and no multiple bonds.", "method": {"program": "PySCF 2.15.1, in Gaussian basis sets with density fitting. Elements beyond Kr have scalar-relativistic core potentials, and lighter ones no relativity.", "search": "The learned potential OrbMol-v2 searched each molecule's shapes, conformers and spins. It sought the path from random guesses with the bonds half made, and by drawing the free molecules together, and followed each saddle down on both sides. Isomers of one complex are taken to interconvert freely.", "structures": "The lowest few forms of each molecule and the lowest path's saddles were relaxed in ωB97X-D3(BJ), in def2-TZVP with def2-SVP on C and H. So were that path's intermediates, and the reactants' complex and the deepest one where the potential binds them by over 34 kJ/mol, in one whole spin. That functional also gave the harmonic vibrations (by finite differences), the dipoles, the Mayer bond orders and the Hirshfeld charges, whose free atoms are spherical, spin-restricted Hartree–Fock ones.", "energies": "Single points on those structures in def2-TZVPD, with no counterpoise correction. ωB97M-V is the main method, and each molecule has the spin that is lowest in it. Open shells are unrestricted, and so is a singlet saddle, pair's complex or molecule with a partly filled d shell, where ωB97X-D3(BJ) finds that lower. Those states were tested for stability only in that functional, from which the others start. The d⁰ molecules of Cr, Ru and Os were tested too, unless a doubt says otherwise, but are taken as open shells only where all four functionals prefer that by 8 kJ/mol or more, since exact exchange favours it. Other singlet molecules are restricted and untested. r²SCAN has no exact exchange, and usually puts barriers too low. Spin–orbit coupling is left out, but for the levels of free O, OH and halogen atoms, which are from separate first-order PBE0 runs in our DFT code.", "thermal_terms": "Ideal gases at 1 bar, of rigid rotors with unscaled harmonic vibrations, each in one conformer. The entropy of modes under about 100 cm⁻¹ is damped by Grimme's formula. All the methods share these terms.", "rates": "Transition-state theory from the free reactants over each saddle, with Eckart's tunnelling. That is in series with their meeting, as hard spheres 5 Å across, and with the products' parting, by detailed balance with such a meeting (or for a single product, with its falling apart at kT/h). They're forward rates, in the limit of high pressure, with any complex in a steady state. An error of 10 kJ/mol changes one eightfold at 300 °C. The shared entropies' error can be tenfold too, and isn't in the spread."}, "known_errors": ["Against measurements on small molecules, ωB97M-V missed three of our five marks. Its reaction enthalpies are off by 7 kJ/mol on average (8%) in 27 cases with no transition metal, which passed, and by 20 (24%) in 14 with one, which missed. Its 16 rates of abstraction are off threefold on average, which passed. Its 12 other rates are off twentyfold, and their changes between like cases by 106%, which missed. The worst are its only two of transition metals: Ti(NMe2)4 with NH3 is ten million times too slow, for no known reason, and Fe(CO)4 with H2, which changes spin, 20,000 times too fast. Its 20 activation energies are off by 7 kJ/mol (42%), which missed. In that order CCSD(T), which lacks that Ti case, is off by 6%, 16%, elevenfold, eightfold and 21%. Four more cases have no calculated rate. Nearly all the rates are of silanes and germanes, and none is of Mo, W, Ru, Rh or Ir, nor of an exchange between centres, a silylation, an addition to an oxo or a transfer of O.", "In 47 random cases with a rate, most of them small, a separate search from other random starts gave one over ten times higher in 1 (2%), by 300,000 times, and over ten times lower in 2.", "DFT refines only the potential's lowest saddle for a stage, unless that fails. ", "No site's model was checked against a measurement on a surface. So a small difference between two sites may be chance."], "molecules": {"Hf(MeCp)2(CH3)2": {"spin": "singlet", "reacting_bonds": ["Hf–C 2.26 Å, order 1.08"], "charges_e": ["Hf +0.53"], "dipole_D": 1.94, "symmetry_number": 2}, "Si(OH)2(OSiH3)2": {"spin": "singlet", "reacting_bonds": ["H–O 0.96 Å, order 0.93"], "dipole_D": 1.16, "symmetry_number": 1}, "Hf(OSi(OH)(OSiH3)2)(MeCp)2(CH3)": {"spin": "singlet", "reacting_bonds": ["Hf–O 1.99 Å, order 0.85"], "charges_e": ["Hf +0.59"], "dipole_D": 1.6, "symmetry_number": 1}, "CH4": {"spin": "singlet", "reacting_bonds": ["H–C 1.10 Å, order 1.00"], "dipole_D": 0.0, "symmetry_number": 12}}, "reaction_enthalpy_at_298_K_kJ_mol": {"ωB97M-V": -213.9, "PW6B95-D3(BJ)": -222.2, "PBE0-D3(BJ)": -211.9, "r²SCAN-D4": -214.4, "range": "10.3 kJ/mol, 5% of their mean size", "signs": "agree"}, "of_which_zero_point_kJ_mol": 2.9, "reaction_entropy_at_298_K_J_mol_K": -69.9, "ωB97M-V_reaction_free_energy_at_1_bar_kJ_mol": {"100 °C": -187.0, "200 °C": -178.5, "300 °C": -169.7, "400 °C": -160.6}, "paths": [{"whole_spin": "singlet", "tries": 224, "path": "The lowest found. A lower one may exist.", "stages": [{"saddle_between": "the reactants' complex and the products' complex, by descents on the potential, whose saddle is like this one", "imaginary_mode_cm-1": "320i", "enthalpy_over_the_free_reactants_at_298_K_kJ_mol": {"ωB97M-V": -0.3, "PW6B95-D3(BJ)": -10.1, "PBE0-D3(BJ)": -4.7, "r²SCAN-D4": -5.1, "range": "9.8 kJ/mol, of values near zero", "signs": "too near zero to tell"}, "of_which_zero_point_kJ_mol": 5.2, "entropy_at_298_K_J_mol_K": -230.3, "parting": ["Hf–C 2.51 Å, order 0.76", "H–O 1.05 Å, order 0.60"], "forming": ["Hf–O 2.34 Å, order 0.32", "H–C 1.58 Å, order 0.28"], "other_bonds_between_the_two": ["Hf–H 2.23 Å, order 0.14"], "charge_on_the_first_reactants_atoms_e": 0.05, "structure_Å": "Hf 0.00 0.00 0.00; C -1.64 -1.76 0.71; H -2.49 -1.18 0.33; H -1.64 -2.71 0.14; H -1.91 -2.01 1.75; C 2.27 0.37 0.23; H 2.86 -0.47 -0.17; H 2.64 1.27 -0.28; H 2.53 0.50 1.30; C 0.41 0.82 3.46; H -0.04 -0.12 3.80; H 1.48 0.64 3.31; H 0.29 1.57 4.26; C -0.24 1.30 2.19; C 0.32 2.19 1.23; H 1.31 2.63 1.28; C -0.62 2.39 0.20; H -0.48 3.03 -0.67; C -1.78 1.63 0.51; H -2.70 1.58 -0.08; C -1.55 0.98 1.74; H -2.24 0.32 2.26; C 1.61 1.66 -2.76; H 1.40 2.58 -2.19; H 2.65 1.38 -2.55; H 1.53 1.90 -3.83; C 0.67 0.55 -2.39; C 1.02 -0.82 -2.18; H 2.03 -1.22 -2.16; C -0.17 -1.55 -1.97; H -0.24 -2.62 -1.76; C -1.26 -0.65 -2.06; H -2.32 -0.91 -1.95; C -0.74 0.63 -2.33; H -1.33 1.54 -2.48; O 3.40 -2.06 2.05; H 3.64 -1.19 1.71; Si 2.03 -2.70 1.45; O 0.83 -1.59 1.49; H -0.17 -1.82 1.28; O 2.23 -3.23 -0.08; Si 1.88 -4.61 -0.89; H 2.15 -4.37 -2.32; H 2.71 -5.73 -0.40; H 0.44 -4.95 -0.72; O 1.64 -3.99 2.36; Si 1.59 -4.28 3.98; H 2.92 -4.71 4.47; H 0.60 -5.36 4.21; H 1.16 -3.05 4.70"}], "lowest_complexes_found": [{"what": "the reactants' complex", "enthalpy_over_the_free_reactants_at_298_K_kJ_mol": {"ωB97M-V": -31.4, "PW6B95-D3(BJ)": -34.6, "PBE0-D3(BJ)": -32.5, "r²SCAN-D4": -28.3, "range": "6.3 kJ/mol, 20% of their mean size", "signs": "agree"}, "entropy_at_298_K_J_mol_K": -194.2, "parting": ["Hf–C 2.28 Å, order 1.02", "H–O 0.97 Å, order 0.88"], "forming": ["Hf–O 4.07 Å, order 0.00", "H–C 2.17 Å, order 0.09"], "charge_on_the_first_reactants_atoms_e": 0.06}]}], "rates": {"°C": [100, 200, 300, 400], "log10_rate_constant_cm3_per_molecule_and_s": {"ωB97M-V": [-18.5, -18.5, -18.5, -18.5], "PW6B95-D3(BJ)": [-17.2, -17.4, -17.6, -17.7], "PBE0-D3(BJ)": [-17.9, -18.0, -18.1, -18.1], "r²SCAN-D4": [-17.9, -18.0, -18.1, -18.1], "range": [1.3, 1.1, 0.9, 0.8]}, "ωB97M-V_log10_chance_per_collision": [-8.8, -8.9, -8.9, -8.9], "ωB97M-V_limited_at_300_°C_by": "a saddle", "ωB97M-V_tunnelling_factor_at_the_highest_saddle": [1.0, 1.0, 1.0, 1.0]}, "doubts": ["Some of these results are doubtful; see the notes after them."], "notes_on_the_results": {"doubts": ["Its highest saddle lies below the free reactants in electronic energy, where transition-state theory overstates the rate. No barrier was sought on the way into the complex before it."]}, "run_times": ["search over shapes, conformers and spins, with the learned potential OrbMol-v2, 2 runs (35 to 45 atoms): 327 to 746 s each on 16 vCPUs (AMD EPYC).", "ωB97X-D3(BJ) relaxations and vibrations, and single points in four functionals, in PySCF (35 atoms): 4,568 s on 16 vCPUs (AMD EPYC).", "search over shapes, conformers and spins, with the learned potential OrbMol-v2, 2 runs (5 to 15 atoms): 9 to 82 s each on 4 vCPUs (AMD EPYC, Intel Xeon).", "ωB97X-D3(BJ) relaxations and vibrations, and single points in four functionals, in PySCF (15 atoms): 1,181 s on 8 vCPUs (AMD EPYC).", "ωB97X-D3(BJ) relaxations and vibrations, and single points in four functionals, in PySCF (45 atoms): 15,996 s on 32 vCPUs (AMD EPYC).", "ωB97X-D3(BJ) relaxations and vibrations, and single points in four functionals, in PySCF (5 atoms): 15 s on 4 vCPUs (AMD EPYC).", "search for a reaction's path, with the learned potential OrbMol-v2 (50 atoms): 4,173 s on 16 vCPUs (AMD EPYC).", "ωB97X-D3(BJ) saddle search and vibrations, and single points in four functionals, in PySCF (50 atoms): 28,645 s on 32 vCPUs (Intel Xeon).", "ωB97X-D3(BJ) relaxation of a complex, its vibrations, and single points in four functionals, in PySCF (50 atoms): 37,752 s on 32 vCPUs (Intel Xeon).", "search for a reaction's path, with the learned potential OrbMol-v2 (50 atoms): 3,345 s on 32 vCPUs (AMD EPYC)."]}